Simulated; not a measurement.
{"series": "Wet etching by F⁻, with 1 further water molecule: Si(SiH₃)–SiH₃, with H or OH on the centre", "what_changes": "the number of OH groups on the centre", "about": "These values are gathered from the members' own records, and the series may have further members that aren't given here. A pair of members is compared in the methods that have both. The methods disagree on it if two put it in opposite orders, each by more than any stated margin, and it's otherwise too close to tell if one is within that margin. Signs are counted likewise. A percentage is null where the mean size is within the margin. Agreement between methods doesn't show that they're right.", "quantities": [{"quantity": "the free-energy barrier at 25 °C, in kJ/mol, as the largest rise from the separate reactants, their complex or an intermediate", "methods_and_checks": ["Each cluster is a free molecule, whose name gives the bond that breaks after a dash, or as atoms 1 and 2 of its SMILES, and one step's rate isn't a film's etch rate. The functionals' values are def2-TZVPD single points by PySCF 2.15.1, in SMD water unless another continuum is named, on B3LYP-D4's structures, which a learned potential proposed, and with B3LYP-D4's vibrations. Any CCSD(T) is Psi4 1.11's DLPNO, with MP2's correction to the basis limit and ωB97M-V's solvation. The separate reactants are the cluster alone, and the etchant with its waters, each at 1 mol/L but for water, which is pure. Every method's barrier is along the path whose top is the lowest found by ωB97M-V, though it may start from a minimum beside that path, and every method's highest free energy is on that same path, which needn't be the lowest by the other methods. These calculations missed their check against measurements. ωB97M-V's barriers are 13 kJ/mol (17%) off on average for molecules in water, and order 49 of 53 clearly different pairs rightly, but its differences are about as far off as the measured ones are large. Against films' etch rates it's 27 kJ/mol (30%) off for Si, Ge and their compounds, and 44 (54%) too low for metals' oxides. It orders only 24 of 35 clear pairs of films rightly, and wrongly makes nitride faster than silica in dilute HF, and Ge slower than Si in H₂O₂.", "The continuum alone hydrates a small ion too weakly, so with few waters the separate reactants lie too high, by tens of kJ/mol where there are none, and the levels above them are too low. The barrier can still be much higher, with so little water to carry a proton or hydrate the group that leaves."], "members": [{"member": "SiH₂(SiH₃)–SiH₃", "note": "Associative. Its record lists a doubt.", "ωB97M-V": 57.0, "PBE0-D3(BJ)": 70.7, "r²SCAN-D4": 64.6, "LC-ωPBE-D3(BJ)": 83.5, "CCSD(T)": 63.9, "ωB97M-V in C-PCM": 55.0}, {"member": "Si(SiH₃)(OH)₂–SiH₃", "note": "Associative.", "ωB97M-V": 15.7, "PBE0-D3(BJ)": 28.4, "r²SCAN-D4": 24.3, "LC-ωPBE-D3(BJ)": 27.0, "CCSD(T)": 21.6, "ωB97M-V in C-PCM": 18.4}], "agreement": {"margin": 4.0, "all methods": {"on_each_member's_sign": {"agree": 2, "disagree": 0}, "on_each_pair's_order": {"agree": 1, "disagree": 0}}, "PBE0-D3(BJ) against ωB97M-V": {"on_each_member's_sign": {"agree": 2, "disagree": 0}, "on_each_pair's_order": {"agree": 1, "disagree": 0}, "mean_difference": 13.2, "mean_absolute_difference_as_percent_of_the_mean_size": 36.3, "mean_absolute_difference_in_changes_between_members_as_percent_of_their_mean_size": 2.4}, "r²SCAN-D4 against ωB97M-V": {"on_each_member's_sign": {"agree": 2, "disagree": 0}, "on_each_pair's_order": {"agree": 1, "disagree": 0}, "mean_difference": 8.1, "mean_absolute_difference_as_percent_of_the_mean_size": 22.3, "mean_absolute_difference_in_changes_between_members_as_percent_of_their_mean_size": 2.4}, "LC-ωPBE-D3(BJ) against ωB97M-V": {"on_each_member's_sign": {"agree": 2, "disagree": 0}, "on_each_pair's_order": {"agree": 1, "disagree": 0}, "mean_difference": 18.9, "mean_absolute_difference_as_percent_of_the_mean_size": 52.0, "mean_absolute_difference_in_changes_between_members_as_percent_of_their_mean_size": 36.8}, "CCSD(T) against ωB97M-V": {"on_each_member's_sign": {"agree": 2, "disagree": 0}, "on_each_pair's_order": {"agree": 1, "disagree": 0}, "mean_difference": 6.4, "mean_absolute_difference_as_percent_of_the_mean_size": 17.6, "mean_absolute_difference_in_changes_between_members_as_percent_of_their_mean_size": 2.4}, "ωB97M-V in C-PCM against ωB97M-V": {"on_each_member's_sign": {"agree": 2, "disagree": 0}, "on_each_pair's_order": {"agree": 1, "disagree": 0}, "mean_difference": 0.35, "mean_absolute_difference_as_percent_of_the_mean_size": 6.5, "mean_absolute_difference_in_changes_between_members_as_percent_of_their_mean_size": 11.4}}}, {"quantity": "the path's highest free energy above the separate reactants at 25 °C, in kJ/mol", "methods_and_checks": ["Each cluster is a free molecule, whose name gives the bond that breaks after a dash, or as atoms 1 and 2 of its SMILES, and one step's rate isn't a film's etch rate. The functionals' values are def2-TZVPD single points by PySCF 2.15.1, in SMD water unless another continuum is named, on B3LYP-D4's structures, which a learned potential proposed, and with B3LYP-D4's vibrations. Any CCSD(T) is Psi4 1.11's DLPNO, with MP2's correction to the basis limit and ωB97M-V's solvation. The separate reactants are the cluster alone, and the etchant with its waters, each at 1 mol/L but for water, which is pure. Every method's barrier is along the path whose top is the lowest found by ωB97M-V, though it may start from a minimum beside that path, and every method's highest free energy is on that same path, which needn't be the lowest by the other methods. These calculations missed their check against measurements. ωB97M-V's barriers are 13 kJ/mol (17%) off on average for molecules in water, and order 49 of 53 clearly different pairs rightly, but its differences are about as far off as the measured ones are large. Against films' etch rates it's 27 kJ/mol (30%) off for Si, Ge and their compounds, and 44 (54%) too low for metals' oxides. It orders only 24 of 35 clear pairs of films rightly, and wrongly makes nitride faster than silica in dilute HF, and Ge slower than Si in H₂O₂.", "The continuum alone hydrates a small ion too weakly, so with few waters the separate reactants lie too high, by tens of kJ/mol where there are none, and the levels above them are too low. The barrier can still be much higher, with so little water to carry a proton or hydrate the group that leaves."], "members": [{"member": "SiH₂(SiH₃)–SiH₃", "ωB97M-V": 57.0, "PBE0-D3(BJ)": 70.7, "r²SCAN-D4": 64.6, "LC-ωPBE-D3(BJ)": 83.5, "CCSD(T)": 63.9, "ωB97M-V in C-PCM": 55.0}, {"member": "Si(SiH₃)(OH)₂–SiH₃", "ωB97M-V": 2.2, "PBE0-D3(BJ)": 10.6, "r²SCAN-D4": 0.3, "LC-ωPBE-D3(BJ)": 17.1, "CCSD(T)": 8.6, "ωB97M-V in C-PCM": 1.0}], "agreement": {"margin": 4.0, "all methods": {"on_each_member's_sign": {"agree": 1, "disagree": 0, "too_close_to_tell": 1}, "on_each_pair's_order": {"agree": 1, "disagree": 0}}, "PBE0-D3(BJ) against ωB97M-V": {"on_each_member's_sign": {"agree": 1, "disagree": 0, "too_close_to_tell": 1}, "on_each_pair's_order": {"agree": 1, "disagree": 0}, "mean_difference": 11.1, "mean_absolute_difference_as_percent_of_the_mean_size": 37.3, "mean_absolute_difference_in_changes_between_members_as_percent_of_their_mean_size": 9.7}, "r²SCAN-D4 against ωB97M-V": {"on_each_member's_sign": {"agree": 1, "disagree": 0, "too_close_to_tell": 1}, "on_each_pair's_order": {"agree": 1, "disagree": 0}, "mean_difference": 2.85, "mean_absolute_difference_as_percent_of_the_mean_size": 16.0, "mean_absolute_difference_in_changes_between_members_as_percent_of_their_mean_size": 17.3}, "LC-ωPBE-D3(BJ) against ωB97M-V": {"on_each_member's_sign": {"agree": 1, "disagree": 0, "too_close_to_tell": 1}, "on_each_pair's_order": {"agree": 1, "disagree": 0}, "mean_difference": 20.7, "mean_absolute_difference_as_percent_of_the_mean_size": 69.9, "mean_absolute_difference_in_changes_between_members_as_percent_of_their_mean_size": 21.2}, "CCSD(T) against ωB97M-V": {"on_each_member's_sign": {"agree": 1, "disagree": 0, "too_close_to_tell": 1}, "on_each_pair's_order": {"agree": 1, "disagree": 0}, "mean_difference": 6.65, "mean_absolute_difference_as_percent_of_the_mean_size": 22.5, "mean_absolute_difference_in_changes_between_members_as_percent_of_their_mean_size": 0.9}, "ωB97M-V in C-PCM against ωB97M-V": {"on_each_member's_sign": {"agree": 1, "disagree": 0, "too_close_to_tell": 1}, "on_each_pair's_order": {"agree": 1, "disagree": 0}, "mean_difference": -1.6, "mean_absolute_difference_as_percent_of_the_mean_size": 5.4, "mean_absolute_difference_in_changes_between_members_as_percent_of_their_mean_size": 1.5}}}]}